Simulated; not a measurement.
{"series": "The cleavage of diamond-cubic crystals on (1 1 1), with H between sites, 2 in 1 cell", "what_changes": "the crystal", "about": "These values are gathered from the members' own records, and the series may have further members that aren't given here. A pair of members is compared in the methods that have both. The methods disagree on it if two put it in opposite orders, each by more than any stated margin, and it's otherwise too close to tell if one is within that margin. Signs are counted likewise. A percentage is null where the mean size is within the margin. Agreement between methods doesn't show that they're right.", "quantities": [{"quantity": "the change in the relaxed work of separation, in eV for each guest", "methods_and_checks": ["The work of separation is the energy to part the crystal at a cut, per unit area, and so is the sum of the two new faces' energies. The rigid one moves the two sides apart with no atom relaxed, and the traction is its slope with the opening. The relaxed work's change for each guest is the guest's energy on the new face less that in the crystal, which is the segregation energy in Rice and Wang's theory of embrittlement. A negative one weakens the crystal. The number of guests is fixed, as in a fast fracture, and every cell is neutral. r²SCAN relaxed a member in VASP 6.6.1 (a patched build), and any other functional is a single point on its structures, strained to its own lattice but for HSE06 and r²SCAN+rVV10. Values of this sort haven't been checked against measurements."], "members": [{"member": "C", "note": "The guests by themselves part the crystal by 3.1 Å, so the work is only what is left of it. A work under about 0.02 J/m², or a traction under about 0.5 GPa, is within its error of zero.", "r2SCAN": -1.69, "PBEsol": -1.92, "r2SCAN+rVV10": -1.77, "HSE06": -1.82}, {"member": "Si", "note": "The guests by themselves part the crystal by 3.2 Å, so the work is only what is left of it. A work under about 0.02 J/m², or a traction under about 0.5 GPa, is within its error of zero.", "r2SCAN": -1.25, "PBEsol": -1.3, "r2SCAN+rVV10": -1.32, "HSE06": -1.28}, {"member": "Ge", "note": "The guests by themselves part the crystal by 2.7 Å, so the work is only what is left of it. A work under about 0.02 J/m², or a traction under about 0.5 GPa, is within its error of zero.", "r2SCAN": -1.06, "PBEsol": -1.04, "r2SCAN+rVV10": -1.13, "HSE06": -1.09}], "agreement": {"margin": 0.03, "all methods": {"on_each_member's_sign": {"agree": 3, "disagree": 0}, "on_each_pair's_order": {"agree": 3, "disagree": 0}}, "PBEsol against r2SCAN": {"on_each_member's_sign": {"agree": 3, "disagree": 0}, "on_each_pair's_order": {"agree": 3, "disagree": 0}, "mean_difference": -0.0867, "mean_absolute_difference_as_percent_of_the_mean_size": 7.5, "mean_absolute_difference_in_changes_between_members_as_percent_of_their_mean_size": 39.7}, "r2SCAN+rVV10 against r2SCAN": {"on_each_member's_sign": {"agree": 3, "disagree": 0}, "on_each_pair's_order": {"agree": 3, "disagree": 0}, "mean_difference": -0.0733, "mean_absolute_difference_as_percent_of_the_mean_size": 5.5, "mean_absolute_difference_in_changes_between_members_as_percent_of_their_mean_size": 1.6}, "HSE06 against r2SCAN": {"on_each_member's_sign": {"agree": 3, "disagree": 0}, "on_each_pair's_order": {"agree": 3, "disagree": 0}, "mean_difference": -0.0633, "mean_absolute_difference_as_percent_of_the_mean_size": 4.8, "mean_absolute_difference_in_changes_between_members_as_percent_of_their_mean_size": 15.9}}}, {"quantity": "the change in the peak of the rigid traction, in per cent", "methods_and_checks": ["The work of separation is the energy to part the crystal at a cut, per unit area, and so is the sum of the two new faces' energies. The rigid one moves the two sides apart with no atom relaxed, and the traction is its slope with the opening. The relaxed work's change for each guest is the guest's energy on the new face less that in the crystal, which is the segregation energy in Rice and Wang's theory of embrittlement. A negative one weakens the crystal. The number of guests is fixed, as in a fast fracture, and every cell is neutral. r²SCAN relaxed a member in VASP 6.6.1 (a patched build), and any other functional is a single point on its structures, strained to its own lattice but for HSE06 and r²SCAN+rVV10. Values of this sort haven't been checked against measurements."], "members": [{"member": "C", "note": "The guests by themselves part the crystal by 3.1 Å, so the work is only what is left of it. A work under about 0.02 J/m², or a traction under about 0.5 GPa, is within its error of zero.", "r2SCAN": -99.5, "PBEsol": -99.7, "r2SCAN+rVV10": -98.8}, {"member": "Si", "note": "The guests by themselves part the crystal by 3.2 Å, so the work is only what is left of it. A work under about 0.02 J/m², or a traction under about 0.5 GPa, is within its error of zero.", "r2SCAN": -99.8, "PBEsol": -99.7, "r2SCAN+rVV10": -98.5}, {"member": "Ge", "note": "The guests by themselves part the crystal by 2.7 Å, so the work is only what is left of it. A work under about 0.02 J/m², or a traction under about 0.5 GPa, is within its error of zero.", "r2SCAN": -98.5, "PBEsol": -100.2, "r2SCAN+rVV10": -97.3}], "agreement": {"margin": 1.0, "all methods": {"on_each_member's_sign": {"agree": 3, "disagree": 0}, "on_each_pair's_order": {"agree": 0, "disagree": 0, "too_close_to_tell": 3}}, "PBEsol against r2SCAN": {"on_each_member's_sign": {"agree": 3, "disagree": 0}, "on_each_pair's_order": {"agree": 0, "disagree": 0, "too_close_to_tell": 3}, "mean_difference": -0.6, "mean_absolute_difference_as_percent_of_the_mean_size": 0.7, "mean_absolute_difference_in_changes_between_members_as_percent_of_their_mean_size": null}, "r2SCAN+rVV10 against r2SCAN": {"on_each_member's_sign": {"agree": 3, "disagree": 0}, "on_each_pair's_order": {"agree": 1, "disagree": 0, "too_close_to_tell": 2}, "mean_difference": 1.07, "mean_absolute_difference_as_percent_of_the_mean_size": 1.1, "mean_absolute_difference_in_changes_between_members_as_percent_of_their_mean_size": null}}}]}